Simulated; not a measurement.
{"formula": "FrAgAu2S2", "space_group": "C2/m", "property": "Bader charges", "method": {"name": "r²SCAN+rVV10, with Bader's analysis of the density", "program": "our DFT code", "known_error": "In our tests on over 100 crystals, our DFT code's and VASP's mean charges of an element differed by 0.01 e in the median, and by about 0.3 e at most, in perchlorates, where our DFT code's match a calculation with all the electrons."}, "notes": ["A Bader charge is not an oxidation state: in a salt it's usually smaller, and in an alloy it also counts how the atoms share the space.", "Our own script averages the atoms' charges, and gives any maximum of the density on a bond between two like atoms of a non-metal or metalloid to those atoms.", "The values leave out spin–orbit coupling.", "The remaining notes are on the crystal's structure and ground state.", "Nearly all the compounds of Fr from which the hull is built are copies of like elements' compounds, so a missing competing phase is likelier than usual.", "r²SCAN+rVV10 puts Cu's and Ag's filled d levels too high, so such a compound's gap is typically 0.6 to 1.1 eV too narrow, and can close.", "With spin–orbit coupling a gap in r²SCAN+rVV10 is usually too narrow, so it needn't be nearer the real one than the gap without."], "structure": {"cell": {"a": 10.248, "b": 6.426, "c": 5.236, "beta": 94.09}, "sites": [["Fr", "2a", 0, 0, 0], ["Ag", "2d", 0, 0.5, 0.5], ["Au", "4f", 0.25, 0.25, 0.5], ["S", "4i", 0.3297, 0, 0.7921]], "relaxed_in": "r²SCAN+rVV10", "starting_structure": "a guess, made by putting other elements into another crystal's structure, with its cell estimated from like compounds, by learned potentials and a fit to DFT's volumes"}, "values": {"mean_charges_e": {"Fr": 0.83, "Ag": 0.32, "Au": -0.01, "S": -0.56}, "mean_basin_volumes_Å3": {"Fr": 40.3, "Ag": 23.8, "Au": 28.5, "S": 25.4}}, "ground_state": {"method": "r²SCAN+rVV10", "program": "our DFT code", "energy_above_hull_meV_per_atom": 0, "magnetic_order": "none"}, "run_times": {"this_property": ["Our DFT code, r²SCAN+rVV10 single point with Bader charges (6 atoms, 216 k-points): 66 s on 4 vCPUs (Intel Xeon)."]}}